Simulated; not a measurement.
{"series": "added HCl (3 for each (1×1) cell), on bare (001) faces of the class: oxide", "what_changes": "the material, and with it the slab's cell and thickness", "about": "These values are gathered from the members' own records, and the series may have further members that aren't given here. A pair of members is compared in the methods that have both. The methods disagree on it if two put it in opposite orders, each by more than any stated margin, and it's otherwise too close to tell if one is within that margin. Signs are counted likewise. A percentage is null where the mean size is within the margin. Agreement between methods doesn't show that they're right.", "quantities": [{"quantity": "the mean energy of HCl(g) → HCl(surface, split or whole), in eV", "methods_and_checks": [{"for": ["a rearranged form of bare monoclinic HfO₂(001), at 11.4 per nm²", "a rearranged form of bare monoclinic ZrO₂(001), at 11.2 per nm²"], "about": "r²SCAN+rVV10, on the lowest structures that a search on learned potentials and DFT's relaxations found. A mean or a change counts from the starting surface. RPBE, rev-vdW-DF2 and HSE06 are single points on the r²SCAN+rVV10 structures and lattice, and of those only rev-vdW-DF2 has dispersion. The cell keeps the untreated lattice, so a modified layer can be strained. Energies have no zero-point, thermal or spin–orbit terms, and none is a barrier. These values haven't been checked against measurements. The starting surface is a rearranged form, which a search with nothing added found below the surface as it was first made."}, {"for": ["bare monoclinic WO₃(001), at 5.5 per nm²"], "about": "r²SCAN+rVV10, on the lowest structures that a search on learned potentials and DFT's relaxations found. A mean or a change counts from the starting surface. RPBE, rev-vdW-DF2 and HSE06 are single points on the r²SCAN+rVV10 structures and lattice, and of those only rev-vdW-DF2 has dispersion. The cell keeps the untreated lattice, so a modified layer can be strained. Energies have no zero-point, thermal or spin–orbit terms, and none is a barrier. These values haven't been checked against measurements."}], "members": [{"member": "a rearranged form of bare monoclinic HfO₂(001), at 11.4 per nm²", "note": "Back bonds broken in the cell: 10. Added atoms that lie beneath a neighbour, other than H on N, O or a halogen: 3. Atoms other than H, N, O, S and halogens that lie over 1.2 Å from the starting places that they best match: 2 Hf (up to 4.8 Å; 2 lifted by over 1.5 Å, and at most 3.9). Still whole: 0 of the 12 HCl. New bonds among the surface's own atoms: 3 Hf–O. Formed, and still on the surface: 2 H₂O (2 bonded to an atom of the surface).", "r²SCAN+rVV10": -1.32, "RPBE": -0.66, "rev-vdW-DF2": -1.15, "HSE06": -1.05}, {"member": "a rearranged form of bare monoclinic ZrO₂(001), at 11.2 per nm²", "note": "Back bonds broken in the cell: 10. Added atoms that lie beneath a neighbour, other than H on N, O or a halogen: 3. Atoms other than H, N, O, S and halogens that lie over 1.2 Å from the starting places that they best match: 2 Zr (up to 4.8 Å; 2 lifted by over 1.5 Å, and at most 4.0). Still whole: 0 of the 12 HCl. New bonds among the surface's own atoms: 3 Zr–O. Formed, and still on the surface: 2 H₂O (2 bonded to an atom of the surface).", "r²SCAN+rVV10": -1.28, "RPBE": -0.62, "rev-vdW-DF2": -1.12, "HSE06": -1.01}, {"member": "bare monoclinic WO₃(001), at 5.5 per nm²", "note": "The added atoms lie on the surface, and break none of its back bonds. Still whole: 0 of the 6 HCl. Formed, and still on the surface: 2 H₃O⁺.", "r²SCAN+rVV10": -0.85, "RPBE": -0.03, "rev-vdW-DF2": -0.72, "HSE06": -0.46}], "agreement": {"margin": 0.03, "all methods": {"on_each_member's_sign": {"agree": 2, "disagree": 0, "too_close_to_tell": 1}, "on_each_pair's_order": {"agree": 2, "disagree": 0, "too_close_to_tell": 1}}, "RPBE against r²SCAN+rVV10": {"on_each_member's_sign": {"agree": 2, "disagree": 0, "too_close_to_tell": 1}, "on_each_pair's_order": {"agree": 3, "disagree": 0}, "mean_difference": 0.713, "mean_absolute_difference_as_percent_of_the_mean_size": 62.0, "mean_absolute_difference_in_changes_between_members_as_percent_of_their_mean_size": 34.0}, "rev-vdW-DF2 against r²SCAN+rVV10": {"on_each_member's_sign": {"agree": 3, "disagree": 0}, "on_each_pair's_order": {"agree": 2, "disagree": 0, "too_close_to_tell": 1}, "mean_difference": 0.153, "mean_absolute_difference_as_percent_of_the_mean_size": 13.3, "mean_absolute_difference_in_changes_between_members_as_percent_of_their_mean_size": 8.5}, "HSE06 against r²SCAN+rVV10": {"on_each_member's_sign": {"agree": 3, "disagree": 0}, "on_each_pair's_order": {"agree": 3, "disagree": 0}, "mean_difference": 0.31, "mean_absolute_difference_as_percent_of_the_mean_size": 27.0, "mean_absolute_difference_in_changes_between_members_as_percent_of_their_mean_size": 25.5}}}, {"quantity": "the rise of the vacuum level over the slab's inside, in eV", "methods_and_checks": [{"for": ["a rearranged form of bare monoclinic HfO₂(001), at 11.4 per nm²", "a rearranged form of bare monoclinic ZrO₂(001), at 11.2 per nm²"], "about": "r²SCAN+rVV10, on the lowest structures that a search on learned potentials and DFT's relaxations found. A mean or a change counts from the starting surface. RPBE, rev-vdW-DF2 and HSE06 are single points on the r²SCAN+rVV10 structures and lattice, and of those only rev-vdW-DF2 has dispersion. The cell keeps the untreated lattice, so a modified layer can be strained. Energies have no zero-point, thermal or spin–orbit terms, and none is a barrier. These values haven't been checked against measurements. The starting surface is a rearranged form, which a search with nothing added found below the surface as it was first made. A rebuilt layer's shift of levels depends on the structure that its search ended in, which all the methods share. In 76 such layers a second search moved it by a mean 22% (0.24 eV) in r²SCAN+rVV10, and by up to 2 eV, with a change of sign. It moved 78 plain overlayers' shifts by a mean 4%, and seven of those by 0.05 to 0.5 eV."}, {"for": ["bare monoclinic WO₃(001), at 5.5 per nm²"], "about": "r²SCAN+rVV10, on the lowest structures that a search on learned potentials and DFT's relaxations found. A mean or a change counts from the starting surface. RPBE, rev-vdW-DF2 and HSE06 are single points on the r²SCAN+rVV10 structures and lattice, and of those only rev-vdW-DF2 has dispersion. The cell keeps the untreated lattice, so a modified layer can be strained. Energies have no zero-point, thermal or spin–orbit terms, and none is a barrier. These values haven't been checked against measurements."}], "members": [{"member": "a rearranged form of bare monoclinic HfO₂(001), at 11.4 per nm²", "r²SCAN+rVV10": 0.3, "RPBE": 0.39, "rev-vdW-DF2": 0.25, "HSE06": 0.31}, {"member": "a rearranged form of bare monoclinic ZrO₂(001), at 11.2 per nm²", "r²SCAN+rVV10": 0.43, "RPBE": 0.52, "rev-vdW-DF2": 0.36, "HSE06": 0.42}, {"member": "bare monoclinic WO₃(001), at 5.5 per nm²", "r²SCAN+rVV10": -0.09, "RPBE": -0.08, "rev-vdW-DF2": -0.15, "HSE06": -0.08}], "agreement": {"margin": 0.03, "all methods": {"on_each_member's_sign": {"agree": 3, "disagree": 0}, "on_each_pair's_order": {"agree": 3, "disagree": 0}}, "RPBE against r²SCAN+rVV10": {"on_each_member's_sign": {"agree": 3, "disagree": 0}, "on_each_pair's_order": {"agree": 3, "disagree": 0}, "mean_difference": 0.0633, "mean_absolute_difference_as_percent_of_the_mean_size": 23.2, "mean_absolute_difference_in_changes_between_members_as_percent_of_their_mean_size": 15.4}, "rev-vdW-DF2 against r²SCAN+rVV10": {"on_each_member's_sign": {"agree": 3, "disagree": 0}, "on_each_pair's_order": {"agree": 3, "disagree": 0}, "mean_difference": -0.06, "mean_absolute_difference_as_percent_of_the_mean_size": 22.0, "mean_absolute_difference_in_changes_between_members_as_percent_of_their_mean_size": 3.8}, "HSE06 against r²SCAN+rVV10": {"on_each_member's_sign": {"agree": 3, "disagree": 0}, "on_each_pair's_order": {"agree": 3, "disagree": 0}, "mean_difference": 0.00333, "mean_absolute_difference_as_percent_of_the_mean_size": 3.7, "mean_absolute_difference_in_changes_between_members_as_percent_of_their_mean_size": 3.8}}}]}